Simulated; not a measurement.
{"reaction": "CoCl2 + Zn(C2H5)2 → Co(C2H5)Cl + Zn(C2H5)Cl", "what": "Exchange of ligands in the gas: Cl on Co changes places with C2H5 on the Zn of Zn(C2H5)2.", "about": "One reaction of two uncharged molecules in the gas. The first is a precursor for atomic layer or chemical vapour deposition, a fragment of one or the product of its earlier exchanges, and the other a co-reactant, etchant, by-product or radical that it may meet. Such reactions run where doses overlap, and are only analogues of those on a surface. The reaction was listed by rule, so the same pair may react faster in another way, and its molecules may never have been made. Each is taken as a monomer, though some, such as BH3 and many of Al's, dimerise. Formulas show which atoms are joined, and no multiple bonds.", "method": {"program": "PySCF 2.15.1, in Gaussian basis sets with density fitting. Elements beyond Kr have scalar-relativistic core potentials, and lighter ones no relativity.", "search": "The learned potential OrbMol-v2 searched each molecule's shapes, conformers and spins. It sought the path from random guesses with the bonds half made, and by drawing the free molecules together, and followed each saddle down on both sides. Isomers of one complex are taken to interconvert freely.", "structures": "The lowest few forms of each molecule and the lowest path's saddles were relaxed in ωB97X-D3(BJ), in def2-TZVP with def2-SVP on C and H. So were that path's intermediates, and the reactants' complex and the deepest one where the potential binds them by over 34 kJ/mol, in one whole spin. That functional also gave the harmonic vibrations (by finite differences), the dipoles, the Mayer bond orders and the Hirshfeld charges, whose free atoms are spherical, spin-restricted Hartree–Fock ones.", "energies": "Single points on those structures in def2-TZVPD, with no counterpoise correction. ωB97M-V is the main method, and each molecule has the spin that is lowest in it. Open shells are unrestricted, and so is a singlet saddle, pair's complex or molecule with a partly filled d shell, where ωB97X-D3(BJ) finds that lower. Those states were tested for stability only in that functional, from which the others start. The d⁰ molecules of Cr, Ru and Os were tested too, unless a doubt says otherwise, but are taken as open shells only where all four functionals prefer that by 8 kJ/mol or more, since exact exchange favours it. Other singlet molecules are restricted and untested. r²SCAN has no exact exchange, and usually puts barriers too low. Spin–orbit coupling is left out, but for the levels of free O, OH and halogen atoms, which are from separate first-order PBE0 runs in our DFT code.", "CCSD(T)": "On restricted Hartree–Fock orbitals with a frozen core, in def2-TZVPP, plus MP2's change on going to def2-QZVPP. It isn't extrapolated to a complete basis. Transition metals' outer s and p shells, and the d shells of Ga to Br and In to I, are correlated in these valence bases with no counterpoise correction, which overbinds their saddles and complexes (by up to 26 kJ/mol, or 39%, in a few tests in MP2).", "thermal_terms": "Ideal gases at 1 bar, of rigid rotors with unscaled harmonic vibrations, each in one conformer. The entropy of modes under about 100 cm⁻¹ is damped by Grimme's formula. All the methods share these terms.", "rates": "Transition-state theory from the free reactants over each saddle, with Eckart's tunnelling. That is in series with their meeting, as hard spheres 5 Å across, and with the products' parting, by detailed balance with such a meeting (or for a single product, with its falling apart at kT/h). They're forward rates, in the limit of high pressure, with any complex in a steady state. An error of 10 kJ/mol changes one eightfold at 300 °C. The shared entropies' error can be tenfold too, and isn't in the spread."}, "known_errors": ["Against measurements on small molecules, ωB97M-V missed three of our five marks. Its reaction enthalpies are off by 7 kJ/mol on average (8%) in 27 cases with no transition metal, which passed, and by 20 (24%) in 14 with one, which missed. Its 16 rates of abstraction are off threefold on average, which passed. Its 12 other rates are off twentyfold, and their changes between like cases by 106%, which missed. The worst are its only two of transition metals: Ti(NMe2)4 with NH3 is ten million times too slow, for no known reason, and Fe(CO)4 with H2, which changes spin, 20,000 times too fast. Its 20 activation energies are off by 7 kJ/mol (42%), which missed. In that order CCSD(T), which lacks that Ti case, is off by 6%, 16%, elevenfold, eightfold and 21%. Four more cases have no calculated rate. Nearly all the rates are of silanes and germanes, and none is of Mo, W, Ru, Rh or Ir, nor of an exchange between centres, a silylation, an addition to an oxo or a transfer of O.", "In 47 random cases with a rate, most of them small, a separate search from other random starts gave one over ten times higher in 1 (2%), by 300,000 times, and over ten times lower in 2.", "DFT refines only the potential's lowest saddle for a stage, unless that fails. "], "molecules": {"CoCl2": {"spin": "quartet", "reacting_bonds": ["Co–Cl 2.09 Å, order 1.13"], "charges_e": ["Co +0.44"], "dipole_D": 0.0, "symmetry_number": 2}, "Zn(C2H5)2": {"spin": "singlet", "reacting_bonds": ["Zn–C 1.96 Å, order 0.97"], "charges_e": ["Zn +0.48"], "dipole_D": 0.13, "symmetry_number": 2}, "Co(C2H5)Cl": {"spin": "quartet", "reacting_bonds": ["Co–C 1.95 Å, order 1.02"], "charges_e": ["Co +0.49"], "dipole_D": 2.92, "symmetry_number": 1}, "Zn(C2H5)Cl": {"spin": "singlet", "reacting_bonds": ["Zn–Cl 2.11 Å, order 1.02"], "charges_e": ["Zn +0.50"], "dipole_D": 2.61, "symmetry_number": 1}}, "reaction_enthalpy_at_298_K_kJ_mol": {"ωB97M-V": 6.3, "PW6B95-D3(BJ)": 0.9, "PBE0-D3(BJ)": -2.7, "r²SCAN-D4": 1.5, "CCSD(T)": 5.6, "range": "9.0 kJ/mol, of values near zero", "signs": "differ"}, "of_which_zero_point_kJ_mol": -1.3, "reaction_entropy_at_298_K_J_mol_K": 18.1, "ωB97M-V_reaction_free_energy_at_1_bar_kJ_mol": {"100 °C": -0.7, "200 °C": -2.9, "300 °C": -5.2, "400 °C": -7.4}, "paths": [{"whole_spin": "quartet", "tries": 88, "path": "The lowest found. A lower one may exist.", "stages": [{"no_barrier": "On the potential the free reactants can fall together into an intermediate with both the old and the new bonds with no barrier. ωB97X-D3(BJ) single points at 24 places on that approach, from +5 to -109 kJ/mol over those molecules in their lowest spins, show none over 4 kJ/mol, though one between two of them wouldn't show, and that functional and basis tend to bind more than ωB97M-V does."}, {"no_barrier": "On the potential the free products can fall together into an intermediate with both the old and the new bonds with no barrier. ωB97X-D3(BJ) single points at 21 places on that approach, from +8 to -111 kJ/mol over those molecules in their lowest spins, show none over 4 kJ/mol, though one between two of them wouldn't show, and that functional and basis tend to bind more than ωB97M-V does."}], "lowest_complexes_found": [{"what": "the products' complex", "enthalpy_over_the_free_reactants_at_298_K_kJ_mol": {"ωB97M-V": -115.5, "PW6B95-D3(BJ)": -120.8, "PBE0-D3(BJ)": -124.1, "r²SCAN-D4": -130.3, "range": "14.8 kJ/mol, 12% of their mean size", "signs": "agree"}, "entropy_at_298_K_J_mol_K": -139.0, "parting": ["Co–Cl 2.33 Å, order 0.53", "Zn–C 4.98 Å, order 0.00"], "forming": ["Co–C 1.96 Å, order 1.05", "Zn–Cl 2.31 Å, order 0.55"], "other_bonds_between_the_two": ["Cl–Zn 2.33 Å, order 0.52"], "charge_on_the_first_reactants_atoms_e": -0.08, "spin_on_them": 2.81}, {"what": "an intermediate with both the old and the new bonds", "enthalpy_over_the_free_reactants_at_298_K_kJ_mol": {"ωB97M-V": -86.5, "PW6B95-D3(BJ)": -91.0, "PBE0-D3(BJ)": -93.9, "r²SCAN-D4": -101.0, "range": "14.5 kJ/mol, 16% of their mean size", "signs": "agree"}, "entropy_at_298_K_J_mol_K": -151.0, "parting": ["Co–Cl 2.25 Å, order 0.68", "Zn–C 2.13 Å, order 0.54"], "forming": ["Co–C 2.12 Å, order 0.56", "Zn–Cl 2.42 Å, order 0.41"], "other_bonds_between_the_two": ["Co–Zn 2.61 Å, order 0.17"], "charge_on_the_first_reactants_atoms_e": -0.17, "spin_on_them": 2.86}, {"what": "the reactants' complex", "enthalpy_over_the_free_reactants_at_298_K_kJ_mol": {"ωB97M-V": -41.9, "PW6B95-D3(BJ)": -42.2, "PBE0-D3(BJ)": -45.5, "r²SCAN-D4": -46.0, "range": "4.1 kJ/mol, 9% of their mean size", "signs": "agree"}, "entropy_at_298_K_J_mol_K": -151.2, "parting": ["Co–Cl 2.17 Å, order 0.88", "Zn–C 1.98 Å, order 0.91"], "forming": ["Co–C 3.56 Å, order 0.00", "Zn–Cl 2.76 Å, order 0.19"], "other_bonds_between_the_two": ["Co–C 2.50 Å, order 0.23"], "charge_on_the_first_reactants_atoms_e": -0.05, "spin_on_them": 2.93}]}], "rates": {"no_saddle": "The methods enter only by the reaction's free energy, so their agreement says nothing of the rate's error.", "°C": [100, 200, 300, 400], "log10_rate_constant_cm3_per_molecule_and_s": {"ωB97M-V": [-9.8, -9.7, -9.6, -9.5], "PW6B95-D3(BJ)": [-9.6, -9.6, -9.5, -9.5], "PBE0-D3(BJ)": [-9.6, -9.5, -9.5, -9.5], "r²SCAN-D4": [-9.6, -9.6, -9.5, -9.5], "CCSD(T)": [-9.8, -9.6, -9.6, -9.5], "range": [0.2, 0.2, 0.1, 0.0]}, "ωB97M-V_log10_chance_per_collision": [-0.3, -0.2, -0.1, -0.1], "ωB97M-V_limited_at_300_°C_by": "the reactants' meeting, so this is only a ceiling, and the need to line up can make the real rate far lower"}, "doubts": ["Some of these results are doubtful; see the notes after them."], "notes_on_the_results": {"doubts": ["At 100 °C and 1 bar a complex's free energy in ωB97M-V is 62 kJ/mol under both the free reactants' and the products'. So once collisions have cooled it the pair can be held there, and the products may come far more slowly than this rate, which counts only free reactants."]}, "run_times": ["search over shapes, conformers and spins, with the learned potential OrbMol-v2, 4 runs (3 to 15 atoms): 10 to 34 s each on 4 vCPUs (AMD EPYC, Intel Xeon).", "ωB97X-D3(BJ) relaxations and vibrations, and single points in four functionals, in PySCF (3 atoms): 1,022 s on 16 vCPUs (AMD EPYC).", "ωB97X-D3(BJ) relaxations and vibrations, and single points in four functionals, in PySCF, 2 runs (9 to 15 atoms): 303 to 749 s each on 8 vCPUs (AMD EPYC).", "ωB97X-D3(BJ) relaxations and vibrations, and single points in four functionals, in PySCF (9 atoms): 205 s on 4 vCPUs (AMD EPYC).", "search for a reaction's path, with the learned potential OrbMol-v2 (18 atoms): 587 s on 16 vCPUs (AMD EPYC).", "ωB97X-D3(BJ) single points along a path, in PySCF, 2 runs (18 atoms): 7,666 to 10,466 s each on 8 vCPUs (Intel Xeon).", "ωB97X-D3(BJ) relaxation of a complex, its vibrations, and single points in four functionals, in PySCF, 3 runs (18 atoms): 3,818 to 9,778 s each on 8 vCPUs (AMD EPYC, Intel Xeon).", "CCSD(T) in a triple-zeta basis, and MP2 in that and a quadruple-zeta one, in PySCF, 2 runs (3 to 9 atoms): 350 to 379 s each on 8 vCPUs (AMD EPYC).", "CCSD(T) in a triple-zeta basis, and MP2 in that and a quadruple-zeta one, in PySCF, 2 runs (9 to 15 atoms): 1,568 to 2,067 s each on 16 vCPUs (AMD EPYC)."]}